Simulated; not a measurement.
{"series": "Pairs of Y on a site of Zr with a defect on a site of O in monoclinic ZrO2, at the charge 0", "what_changes": "the partner", "about": "These values are gathered from the members' own records, and the series may have further members that aren't given here. A pair of members is compared in the methods that have both. The methods disagree on it if two put it in opposite orders, each by more than any stated margin, and it's otherwise too close to tell if one is within that margin. Signs are counted likewise. A percentage is null where the mean size is within the margin. Agreement between methods doesn't show that they're right.", "quantities": [{"quantity": "the relaxation volume, in Å³", "methods_and_checks": ["Plane-wave PAW DFT, from supercells' stresses, with each method on its own lattice. Against measurements, and as a share of their mean size, HSE06 missed the volumes of 12 dopants in Si, Ge, GaAs and diamond by 20% on average, the pressure shifts of 16 levels in Si, Ge, GaAs and InP by 19%, and the traceless dipoles of 6 defects in Si and diamond by 26%, with every clear sign right. Most of those levels' shifts are largely the band's own. No other host was checked, and so no oxide or nitride."], "members": [{"member": "C on a site of O", "HSE06": 8.9, "DD-r²SCAN": 10.1, "r²SCAN": 10.2}, {"member": "Cl on a site of O", "HSE06": 9.7, "DD-r²SCAN": 7.4, "r²SCAN": 7.8}, {"member": "F on a site of O", "HSE06": 6.3, "DD-r²SCAN": 6.4, "r²SCAN": 6.4, "HSEsol": 6.3}, {"member": "a vacancy of O", "HSE06": 3.8, "DD-r²SCAN": 4.6, "r²SCAN": 4.5}], "agreement": {"margin": 0.7, "all methods": {"on_each_member's_sign": {"agree": 4, "disagree": 0}, "on_each_pair's_order": {"agree": 5, "disagree": 1}}, "DD-r²SCAN against HSE06": {"on_each_member's_sign": {"agree": 4, "disagree": 0}, "on_each_pair's_order": {"agree": 5, "disagree": 1}, "mean_difference": -0.05, "mean_absolute_difference_as_percent_of_the_mean_size": 15.3, "mean_absolute_difference_in_changes_between_members_as_percent_of_their_mean_size": 55.2}, "r²SCAN against HSE06": {"on_each_member's_sign": {"agree": 4, "disagree": 0}, "on_each_pair's_order": {"agree": 5, "disagree": 1}, "mean_difference": 0.05, "mean_absolute_difference_as_percent_of_the_mean_size": 13.9, "mean_absolute_difference_in_changes_between_members_as_percent_of_their_mean_size": 50.2}}}]}